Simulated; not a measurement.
{"formula": "AgInGa4Te8", "space_group": "C2", "property": "surface energy and band edges", "of": {"face": "(1 1 -1)", "terminations": ["2 Te, with AgIn at 0.75 Å beneath it as cut", "2 Te, with Ga at 0.56 Å beneath it as cut"]}, "method": {"name": "r²SCAN+rVV10 on a slab", "program": "dft"}, "notes": ["The cut breaks 2.5 Ga–Te (2.58 to 2.69 Å), 1.2 Ag–Te (2.76 Å) and 1.2 In–Te (2.81 Å) bonds per nm², for the two new faces together.", "The slab's two sides differ, so its energy and stress are their means, and any pair of numbers is in the order of the terminations.", "The slab is bare and stoichiometric. A learned potential (PET-OMat) chose its cut.", "The values leave out spin–orbit coupling.", "The remaining notes are on the crystal's structure and ground state.", "r²SCAN+rVV10 puts Cu's and Ag's filled d levels too high, so such a compound's gap is typically 0.6 to 1.1 eV too narrow, and can close.", "With spin–orbit coupling a gap in r²SCAN+rVV10 is usually too narrow, so it needn't be nearer the real one than the gap without."], "caution": "Some of these results are doubtful; see the notes after them.", "structure": {"cell": {"a": 8.652, "b": 11.828, "c": 8.65, "beta": 90.25}, "sites": [["Ag", "2a", 0, 0, 0], ["In", "2b", 0, 0.5052, 0.5], ["Ga", "2a", 0, 0.5145, 0], ["Ga", "2b", 0, 0.99, 0.5], ["Ga", "4c", 0.2379, 0.7528, 0.2463], ["Te", "4c", 0.0079, 0.366, 0.2352], ["Te", "4c", 0.0204, 0.8635, 0.7429], ["Te", "4c", 0.2319, 0.1395, 0.4861], ["Te", "4c", 0.2452, 0.6398, 0.9879]], "relaxed_in": "r²SCAN+rVV10", "starting_structure": "a guess, made by putting other elements into another crystal's structure, and relaxing or resizing it with learned potentials", "slab": {"atoms": 42, "thickness_A": 16.3, "surface_cell": {"a": 7.33, "b": 11.32, "gamma": 101.4}}}, "values": {"mean_surface_energy_J_per_m2": null, "ionisation_energy_eV": null, "electron_affinity_eV": null}, "ground_state": {"method": "r²SCAN+rVV10", "program": "dft", "energy_above_hull_meV_per_atom": 0, "magnetic_order": "none"}, "notes_on_the_results": {"notes": ["As cut, the slab has an electric field inside, from a polar cut or from charge that passes between its sides, and it wasn't relaxed. Another termination of this face needn't have one. Such a field tilts a slab's levels, and makes its energy depend on its thickness. So its figures are unreliable, and none is given as a value."], "on_the_method": {"known_error": "None applies, since it gives no value."}}, "run_times": {"this_property": ["The learned potential PET-OMat, first guess at the structure, which DFT may not use (14 atoms): 9 s on 4 vCPUs (AMD EPYC).", "The learned potential PET-OMat, screening and relaxations of candidate slabs, 4 runs (at most 128 atoms): from 63 s (1 face) to 6.2 min (17 faces) on 16 vCPUs, summing to 11 min.", "r²SCAN+rVV10 relaxation in a fixed cell, 6 runs (cell with vacuum): from 82 s (42 atoms, 6 k-points, 6 steps) to 10 min (84 atoms, 8 k-points, 7 steps) on 16 vCPUs (Intel Xeon), summing to 25 min.", "r²SCAN+rVV10 single point, 28 runs: from 18 s (28 atoms, 32 k-points) to 14 min (84 atoms, 32 k-points, cell with vacuum) on 16 vCPUs, summing to 60 min.", "r²SCAN+rVV10 single point with band energies, 3 runs (cell with vacuum): from 2.1 min (42 atoms, 16 k-points, bands at 20 k-points) to 12 min (70 atoms, 12 k-points, bands at 14 k-points) on 16 vCPUs (Intel Xeon), summing to 25 min.", "r²SCAN+rVV10 single point with band energies, 2 runs (14 atoms, bands at 1 k-point): 66 s (48 k-points) and 70 s (45 k-points) on 4 vCPUs (Intel Xeon).", "HSE06 single point with band energies (14 atoms, 45 k-points, bands at 2 k-points): 3.5 min on 32 vCPUs (Intel Xeon).", "HSE06 single point (14 atoms, 45 k-points): 3.7 min on 32 vCPUs (AMD EPYC).", "HSE06 single point, 3 runs (cell with vacuum): from 3.5 min (42 atoms, 4 k-points) to 18 min (56 atoms, 6 k-points) on 16 vCPUs (Intel Xeon), summing to 26 min.", "Together these used 43 vCPU-hours.", "These runs were for 6 cuts of its faces together."]}}